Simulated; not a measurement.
{"property": "energy of slip along a plane", "host": "InAs", "host_structure": "zinc-blende", "slip": "slip by 1/2[1 -1 0] on (1 1 1), in the shuffle set", "condition": "+2% of biaxial strain", "series": ["The slip by 1/2[1 -1 0] on (1 1 1), in the shuffle set in zinc-blende InAs, by biaxial strain"], "definition": "It's the generalised stacking-fault energy: the excess over the perfect crystal, for each unit of area, as the crystal above a plane slips on that below. Its highest value is the unstable fault energy, and isn't a dislocation's Peierls barrier. On the straight path the atoms and the cell relax only along the normal. Its second half mirrors its first. On the free path they also relax sideways, at right angles to the vector. No atom relaxes along the vector, and the plane keeps its smallest cell, so a lower route may exist. The strain lies in the fault's plane, and the crystal is free along the normal.", "method": "r²SCAN, with plane waves and PAW, in a leaning periodic cell of 12 atoms with no vacuum, and one slip plane in its 21 Å. The learned potential PET-MAD mapped 165 shifts, up to 1.5 Å to either side of the straight path, in the unstrained neutral crystal. Its lowest route gave the free path's starts. The plane waves faded out smoothly about a cutoff of 390 eV, with Gaussian smearing of 0.05 eV, and energies are taken to zero width. It was relaxed on 6×6×1 (generalised) k-points, and its energy is on 11×11×1 (generalised). The DFT code's search for lower electronic states ran on each final structure, and included magnetic ones. HSE06, PBEsol and LDA repeated the highest points as single points on r²SCAN's structures, at 300, 300 and 300 eV. The structures were scaled by 0.996 for PBEsol and 0.986 for LDA, which brings the pure host to that functional's own volume. HSE06 took the coarser mesh, and its energies add r²SCAN's change from that to the finer one. There is no spin–orbit coupling, and no vibration or temperature. Neighbours are listed out to 3.23 Å, or to 1.22 times the nearest one's distance if that is more.", "known_errors": "The energy of slip hasn't been checked against measurements. Cells half as long again moved six curves' tops by 0.3% on average. A search on a wider grid, with about four times the points, found no lower unbroken path for any of 20 curves drawn at random. The effect of strain or of carriers hasn't been checked against measurements.", "doubts": ["Some of these results are doubtful; see the notes after them."], "geometry_r2SCAN": {"vector_in_the_printed_cells_ang": [2.203, -3.816, 0.0], "its_length_ang": 4.406, "gap_between_the_atomic_planes_ang": 2.65}, "straight_path": {"highest_energy_mJ_per_m2": {"r2SCAN": 911, "HSE06": 948, "PBEsol": 788, "LDA": 823}, "agreement": "The methods agree on the sign. They span 160, or 18% of their mean size.", "its_share_of_the_vector": 0.5, "steepest_slope_r2SCAN_GPa": 6.95, "curve_r2SCAN": {"share_of_the_vector": [0.062, 0.125, 0.188, 0.25, 0.312, 0.375, 0.438, 0.5], "energy_mJ_per_m2": [20.0, 80.3, 181, 322, 497, 687, 846, 911], "restoring_stress_GPa": [1.45, 2.93, 4.4, 5.8, 6.79, 6.7, 4.47, 0.0], "expansion_along_the_normal_ang": [-0.01, -0.01, -0.03, -0.04, -0.04, -0.03, -0.01, 0.0], "gap_on_the_mesh_eV": [1.01, 0.97, 0.9, 0.82, 0.72, 0.64, 0.57, 0.44], "shortest_distance_across_the_plane_ang": ["In–As 2.65", "In–As 2.67", "In–As 2.70", "In–As 2.74", "In–As 2.81", "In–As 2.92", "In–As 3.06", "In–As 3.24"]}, "at_the_highest_point_r2SCAN": {"on_the_coarser_mesh_mJ_per_m2": 910, "nearest_inequivalent_atoms": [{"element": "In", "height_ang": -4.78, "neighbours_ang": "1 As at 2.671, 3 As at 2.679", "bader_charge_e": 0.81}, {"element": "As", "height_ang": -2.11, "neighbours_ang": "1 In at 2.671, 3 In at 2.706", "bader_charge_e": -0.76}, {"element": "In", "height_ang": -1.19, "neighbours_ang": "3 As at 2.706, 2 As at 3.244", "bader_charge_e": 0.86}, {"element": "As", "height_ang": 1.19, "neighbours_ang": "3 In at 2.731, 2 In at 3.244", "bader_charge_e": -0.89}, {"element": "In", "height_ang": 2.18, "neighbours_ang": "1 As at 2.657, 3 As at 2.731", "bader_charge_e": 0.79}, {"element": "As", "height_ang": 4.84, "neighbours_ang": "1 In at 2.657, 3 In at 2.675", "bader_charge_e": -0.82}], "cell_ang": [[4.406, 0.0, 0.0], [2.203, 3.816, 0.0], [-1.102, 1.908, 20.926]], "atoms_ang": ["As 2.203 1.272 1.328", "In 4.406 2.544 2.160", "As 4.406 2.544 4.816", "In 2.203 3.816 5.655", "As 2.203 3.816 8.326", "In 2.203 1.272 9.248", "As 1.102 3.180 11.628", "In 3.305 4.452 12.622", "As 3.305 4.452 15.279", "In 3.305 1.908 16.107", "As 3.305 1.908 18.765", "In 1.102 3.180 19.598"]}}, "free_path": {"highest_energy_mJ_per_m2": {"r2SCAN": 819, "HSE06": 861, "PBEsol": 703, "LDA": 733}, "agreement": "The methods agree on the sign. They span 158, or 20% of their mean size.", "its_share_of_the_vector": 0.5, "curve_r2SCAN": {"share_of_the_vector": [0.062, 0.125, 0.188, 0.25, 0.312, 0.375, 0.438, 0.5, 0.562, 0.625, 0.688, 0.75, 0.812, 0.875, 0.938], "energy_mJ_per_m2": [20.0, 79.6, 178, 311, 471, 635, 767, 819, 767, 635, 471, 311, 178, 79.6, 20.0], "restoring_stress_GPa": [1.45, 2.88, 4.23, 5.39, 6.06, 5.66, 3.58, 0.0, -3.58, -5.66, -6.06, -5.39, -4.23, -2.88, -1.45], "expansion_along_the_normal_ang": [-0.01, -0.02, -0.03, -0.05, -0.08, -0.1, -0.12, -0.12, -0.12, -0.1, -0.08, -0.05, -0.03, -0.02, -0.01], "move_to_the_side_ang": [-0.01, -0.05, -0.12, -0.19, -0.3, -0.44, -0.56, -0.59, -0.56, -0.44, -0.3, -0.19, -0.12, -0.05, -0.01], "gap_on_the_mesh_eV": [1.01, 0.98, 0.91, 0.84, 0.76, 0.71, 0.64, 0.39, 0.64, 0.71, 0.76, 0.84, 0.91, 0.98, 1.01], "shortest_distance_across_the_plane_ang": ["In–As 2.66", "In–As 2.67", "In–As 2.69", "In–As 2.74", "In–As 2.80", "In–As 2.89", "In–As 3.02", "In–As 3.19", "In–As 3.02", "In–As 2.89", "In–As 2.80", "In–As 2.74", "In–As 2.69", "In–As 2.67", "In–As 2.66"]}, "at_the_highest_point_r2SCAN": {"on_the_coarser_mesh_mJ_per_m2": 818, "nearest_inequivalent_atoms": [{"element": "In", "height_ang": -4.7, "neighbours_ang": "1 As at 2.666, 2 As at 2.676, 1 As at 2.685", "bader_charge_e": 0.82}, {"element": "As", "height_ang": -2.04, "neighbours_ang": "1 In at 2.651, 1 In at 2.666, 2 In at 2.727", "bader_charge_e": -0.76}, {"element": "In", "height_ang": -1.13, "neighbours_ang": "1 As at 2.651, 2 As at 2.727, 2 As at 3.192", "bader_charge_e": 0.87}, {"element": "As", "height_ang": 1.13, "neighbours_ang": "1 In at 2.681, 2 In at 2.767, 2 In at 3.192", "bader_charge_e": -0.9}, {"element": "In", "height_ang": 2.15, "neighbours_ang": "1 As at 2.653, 1 As at 2.681, 2 As at 2.767", "bader_charge_e": 0.8}, {"element": "As", "height_ang": 4.8, "neighbours_ang": "1 In at 2.653, 3 In at 2.676", "bader_charge_e": -0.82}], "cell_ang": [[4.406, 0.0, 0.0], [2.203, 3.816, 0.0], [-1.615, 1.612, 20.802]], "atoms_ang": ["As 2.364 1.365 1.390", "In 4.567 2.637 2.225", "As 4.594 2.652 4.878", "In 2.396 3.927 5.719", "As 2.217 3.824 8.376", "In 2.170 1.253 9.285", "As 0.693 2.944 11.553", "In 2.843 4.185 12.565", "As 2.951 4.248 15.215", "In 2.951 1.704 16.046", "As 2.954 1.705 18.702", "In 0.750 2.977 19.538"]}}, "perfect_crystal_r2SCAN": {"space_group": "F-43m (216)", "unstrained_cell_to_which_the_indices_refer": {"a_ang": 6.109, "b_ang": 6.109, "c_ang": 6.109, "alpha": 90.0, "beta": 90.0, "gamma": 90.0}, "bulk_modulus_at_fixed_shape_and_sites_GPa": 57, "unstrained_gap_eV": 0.09, "stress_xx_yy_zz_GPa_tension_positive": [2.3, 2.3, 0.0], "atoms": [{"element": "As", "neighbours_ang": "1 In at 2.650, 3 In at 2.678", "bader_charge_e": -0.84}, {"element": "In", "neighbours_ang": "1 As at 2.650, 3 As at 2.678", "bader_charge_e": 0.84}]}, "notes_on_the_results": {"doubts": ["In HSE06 the DFT code warned of gap_may_close. That is a numerical caution on a cell with little or no gap, and not a finding."]}, "run_times": ["r²SCAN relaxation of the perfect crystal, in the DFT code (2 atoms): 10 s on 8 vCPUs (AMD EPYC).", "a search of paths of slip on the learned potential PET-MAD (8 atoms): 21 s on 16 vCPUs (Intel Xeon).", "r²SCAN single points of the perfect crystal, in the DFT code (12 atoms): 44 s on 8 vCPUs (Intel Xeon).", "r²SCAN relaxations and single points along a slip, in the DFT code, 3 runs (12 atoms): 129 to 522 s each on 16 vCPUs (AMD EPYC, Intel Xeon).", "HSE06 single points on r²SCAN's structures, in the DFT code (12 atoms): 140 s on 16 vCPUs (Intel Xeon 6975P-C).", "PBEsol search for the perfect crystal's volume, in the DFT code (2 atoms): 4 s on 8 vCPUs (AMD EPYC).", "PBEsol single points on r²SCAN's structures, in the DFT code (12 atoms): 131 s on 16 vCPUs (Intel Xeon).", "LDA search for the perfect crystal's volume, in the DFT code (2 atoms): 4 s on 8 vCPUs (AMD EPYC).", "LDA single points on r²SCAN's structures, in the DFT code (12 atoms): 106 s on 16 vCPUs (Intel Xeon)."]}